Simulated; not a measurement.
{"material": "P-3m1 Ge₂As₂Te₅(0001) on I4₁/amd CaCrO₄(100)", "family": "junctions of semiconductors and insulators", "design": {"substrate": "CaCrO4", "film": "Ge2As2Te5", "fit": 1}, "method": "One abrupt interface between two stoichiometric slabs in vacuum, at 0 K, with the film strained to the substrate. Indices are on the axes of each space group's standard setting. Each crystal was relaxed beforehand in r²SCAN+rVV10 in VASP. The learned potential PET-MAD ranked its faces and endings, and with D3 chose the arrangement, and but for magnetic metals and some other magnets set the film's thinning and inner displacements and each slab's far face, which DFT holds as they are. r²SCAN+rVV10 in our DFT code (PAW, 480 eV, dipole correction) relaxed up to 6 Å on each side of the interface, and the same atoms of each slab alone, for up to three pairs of endings. The values are those of the pair with the highest work of separation less the cost of its two cuts, which is the potential's less what the bare slabs gain in DFT. Band edges are those of the unstrained bulk crystals in HSE06, plus any spin–orbit shift from r²SCAN in VASP, lined up by the atoms' potentials in each slab's middle, and followed to the interface along any field there.", "check_against_measurements": {"summary": "The valence offsets were compared with published measurements on 103 pairs, whatever face was measured, and the conduction offsets on 40, many of them derived from measured gaps. They were 0.91 and 0.93 eV off (root mean square). Half of the valence offsets were within 0.38 eV, but 19 missed by over 1 eV, and the worst by 3.9 eV. Sorted afterwards, those with a face that is said to be made neutral by a partly filled plane, or with a warning of a field, did no better than predicting no change, and those with a gap of over 6 eV were about 1.2 eV off. The work and the dipole are unchecked. About a fifth of the library was added after this comparison: most of its magnets, ordered alloys and semimetals, every crystal of over 24 atoms, and those with Pr, Nd or a noble gas.", "properties": {"valence offset": {"bar": "missed, with a mean error in a change of 0.92 eV, against a bar of 0.35 and 1.76 for predicting no change", "least_change_taken_as_resolved": "0.95 eV"}, "conduction offset": {"bar": "missed, with a mean error in a change of 0.70 eV, against a bar of 0.35 and 1.42 for predicting no change", "least_change_taken_as_resolved": "0.95 eV"}}}, "known_limit": "Our DFT code often warns that a k-mesh, which is shifted off Γ, lacks the crystal's symmetry. For 107 bulk crystals with that warning, the HSE06 gaps were within 0.1 eV of VASP's. Its effect on the slabs is untested.", "warnings": ["Spin–orbit coupling may close or invert Ge₂As₂Te₅'s gap, which these edges don't allow for, so they may be out by a few tenths of an eV.", "Nothing tests how far the two crystals would react in time, or whether this interface could be grown. Other faces, endings or oxygen contents can give very different values."], "caution": "Some of these results are doubtful; see the notes after them.", "substrate": {"formula": "CaCrO4", "space_group": "I4_1/amd", "lattice_lengths_A": [7.217, 7.217, 6.256], "face": "(100)", "cells_in_the_ending": 1, "outer_planes_before_relaxing": "O₂, Ca₂Cr₂O₄ at 1.3 Å, O₂ at 2.6 Å", "on_the_relaxed_bare_face": "each element's outermost atom lies at a depth of 0.0 Å for O, 1.2 Å for Cr and 1.3 Å for Ca", "hse06_gap_eV": 3.56, "r2scan_rvv10_gap_without_spin_orbit_coupling_eV": 2.47, "spin_orbit_coupling_included": false, "bare_ionisation_energy_eV": 8.56, "bare_electron_affinity_eV": 5.0}, "film": {"formula": "Ge2As2Te5", "space_group": "P-3m1", "lattice_lengths_A": [4.111, 4.111, 16.885], "face": "(0001)", "cells_in_the_ending": 1, "outer_planes_before_relaxing": "Te, As at 1.5 Å", "on_the_relaxed_bare_face": "each element's outermost atom lies at a depth of 0.0 Å for Te, 1.5 Å for As and 5.0 Å for Ge", "note": "The lattice lengths are the unstrained crystal's, and the bare levels the strained film's.", "hse06_gap_eV": 0.45, "r2scan_rvv10_gap_without_spin_orbit_coupling_eV": 0.33, "spin_orbit_coupling_included": true, "bare_ionisation_energy_eV": 4.82, "bare_electron_affinity_eV": 4.37}, "fit": "6 cells of Ge₂As₂Te₅(0001) on 2 of CaCrO₄(100), with [1-100] along [010], in 90.3 Å² and 228 atoms; the film is strained by +1.5% and +1.4% in the plane and −1.2% along its normal", "values": {"valence_offset_eV": 3.3, "conduction_offset_eV": 0.19, "work_of_separation_J_per_m2": 0.31, "shortest_distance_across_A": 3.04, "interface_dipole_eV": -0.44, "alignment": "staggered (type II), with the lower conduction edge in CaCrO₄ and the higher valence edge in Ge₂As₂Te₅"}, "standard_errors": {"valence_offset_eV": 0.2, "conduction_offset_eV": 0.2, "interface_dipole_eV": 0.2}, "definitions": {"valence_offset_eV": "The film's valence edge less the substrate's.", "conduction_offset_eV": "The film's conduction edge less the substrate's.", "work_of_separation_J_per_m2": "The energy to part the interface into two relaxed slabs, with the film still strained.", "shortest_distance_across_A": "The shortest distance between an atom of the substrate and one of the film.", "interface_dipole_eV": "How far joining raises the film's levels against the substrate's, from where a common vacuum level puts them.", "standard_errors": "Rough allowances for tied endings, a field in a slab, charge in r²SCAN's bands or a semimetal's gap on the k-mesh. They aren't statistical, and leave out the method's own error."}, "search": ["the learned potential PET-MAD, with D3's dispersion, relaxed 32 placings, and has a work of separation of 0.35 J/m² for this one", "CaCrO₄ ends, before relaxing and in one cell of its face, in O₂, Ca₂Cr₂O₄ at 1.3 Å, O₂ at 2.6 Å", "Ge₂As₂Te₅ ends, before relaxing and in one cell of its face, in Te, As at 1.5 Å"], "other_endings": [], "bonding": "shortest distance across 3.04 Å (Te–O, the film's atom first); contacts within 1.17 times their covalent radii and 0.7 Å of both atoms' shortest: none", "structure": {"cell_A": [[0.0, 7.217, 0.0], [-12.512, 0.0, 0.0], [0.0, 0.0, 64.0]], "symbols": "O O Ca Ca Cr Cr O O O O O O O O Ca Ca Cr Cr O O O O O O O O Ca Ca Cr Cr O O O O O O O O Ca Ca Cr Cr O O O O O O O O Ca Ca Cr Cr O O O O O O O O Ca Ca Cr Cr O O O O O O O O Ca Ca Cr Cr O O O O O O O O Ca Ca Cr Cr O O O O O O O O Ca Ca Cr Cr O O O O O O O O Ca Ca Cr Cr O O O O O O Te As Te Ge Te Ge Te As Te Te As Te Ge Te Ge Te As Te Te As Te Ge Te Ge Te As Te Te As Te Ge Te Ge Te As Te Te As Te Ge Te Ge Te As Te Te As Te Ge Te Ge Te As Te Te As Te Ge Te Ge Te As Te Te As Te Ge Te Ge Te As Te Te As Te Ge Te Ge Te As Te Te As Te Ge Te Ge Te As Te Te As Te Ge Te Ge Te As Te Te As Te Ge Te Ge Te As Te", "substrate_atoms": 120, "positions_from_the_learned_potential_A": [[-4.13, 7.2, 7.26], [-3.68, 3.6, 7.26], [-1.62, 3.6, 8.61], [-6.2, 7.21, 8.61], [-3.1, 7.21, 8.49], [-4.72, 3.6, 8.49], [-2.08, 5.91, 8.45], [-5.74, 4.9, 8.44], [-2.08, 1.29, 8.43], [-5.74, 2.3, 8.43], [-3.75, 3.59, 9.83], [-4.07, 7.21, 9.83], [-1.01, 3.6, 10.84], [-0.55, 0.0, 10.84], [-4.68, 7.22, 12.11], [-3.14, 3.61, 12.11], [-6.26, 3.61, 12.14], [-1.56, 7.22, 12.13], [-5.27, 2.31, 12.15], [-2.55, 1.3, 12.14], [-5.27, 4.91, 12.14], [-2.55, 5.91, 12.14], [-0.55, 7.22, 13.43], [-1.01, 3.61, 13.43], [-4.14, 0.0, 14.42], [-3.68, 3.61, 14.42], [-1.56, 3.61, 15.73], [-6.26, 0.0, 15.73], [-3.13, 0.0, 15.73], [-4.69, 3.61, 15.73], [-2.12, 5.91, 15.73], [-5.7, 4.92, 15.73], [-2.12, 1.31, 15.73], [-5.7, 2.3, 15.73], [-3.68, 3.61, 17.04], [-4.14, 0.0, 17.04], [-1.01, 3.61, 18.03], [-0.55, 0.0, 18.03], [-4.68, 7.22, 19.31], [-3.14, 3.61, 19.31], [-6.27, 3.6, 19.32], [-1.55, 0.01, 19.32], [-5.27, 2.3, 19.32], [-2.55, 1.31, 19.31], [-5.27, 4.9, 19.34], [-2.55, 5.93, 19.34], [-0.55, 0.03, 20.62], [-1.02, 3.64, 20.62], [-4.06, 0.11, 21.63], [-3.77, 3.52, 21.65], [-1.62, 3.61, 22.83], [-6.21, 0.02, 22.82], [-3.1, 7.21, 22.96], [-4.73, 3.64, 22.98], [-2.07, 5.93, 22.89], [-5.76, 4.92, 22.89], [-2.11, 1.3, 23.17], [-5.72, 2.33, 23.18], [-3.69, 3.79, 24.22], [-4.15, 7.06, 24.19], [-10.39, 7.2, 7.26], [-9.94, 3.6, 7.26], [-7.87, 3.6, 8.61], [-12.46, 7.21, 8.61], [-9.36, 7.21, 8.49], [-10.97, 3.6, 8.49], [-8.34, 5.91, 8.45], [-12.0, 4.9, 8.44], [-8.34, 1.29, 8.43], [-11.99, 2.3, 8.43], [-10.01, 3.59, 9.83], [-10.32, 7.21, 9.83], [-7.26, 3.6, 10.84], [-6.81, 0.0, 10.84], [-10.93, 7.22, 12.11], [-9.4, 3.61, 12.11], [-0.01, 3.61, 12.14], [-7.81, 7.22, 12.13], [-11.52, 2.31, 12.15], [-8.81, 1.3, 12.14], [-11.52, 4.91, 12.14], [-8.8, 5.91, 12.14], [-6.81, 7.22, 13.43], [-7.27, 3.61, 13.43], [-10.39, 0.0, 14.42], [-9.94, 3.61, 14.42], [-7.82, 3.61, 15.73], [0.0, 0.0, 15.73], [-9.38, 0.0, 15.73], [-10.95, 3.61, 15.73], [-8.37, 5.91, 15.73], [-11.96, 4.92, 15.73], [-8.37, 1.31, 15.73], [-11.96, 2.3, 15.73], [-9.94, 3.61, 17.04], [-10.39, 0.0, 17.04], [-7.27, 3.61, 18.03], [-6.81, 0.0, 18.03], [-10.94, 0.0, 19.31], [-9.4, 3.61, 19.31], [-0.01, 3.62, 19.32], [-7.81, 7.21, 19.32], [-11.53, 2.32, 19.34], [-8.81, 1.29, 19.34], [-11.53, 4.92, 19.31], [-8.81, 5.91, 19.31], [-6.8, 7.19, 20.62], [-7.28, 3.59, 20.62], [-10.32, 7.12, 21.65], [-10.02, 3.72, 21.63], [-7.88, 3.63, 22.82], [-12.47, 7.22, 22.83], [-9.36, 0.03, 22.98], [-10.98, 3.6, 22.96], [-8.37, 5.94, 23.19], [-11.98, 4.9, 23.17], [-8.32, 1.31, 22.89], [-12.02, 2.32, 22.88], [-9.94, 3.45, 24.19], [-10.4, 0.19, 24.21], [-3.96, 4.24, 56.74], [-1.88, 3.05, 55.21], [-1.87, 5.44, 53.4], [-3.96, 4.25, 51.72], [-1.88, 3.04, 49.97], [-1.88, 5.45, 48.22], [-3.96, 4.24, 46.54], [-1.88, 3.04, 44.69], [-1.88, 5.45, 43.18], [-3.96, 4.24, 40.08], [-1.88, 3.04, 38.58], [-1.88, 5.44, 36.73], [-3.96, 4.25, 35.05], [-1.88, 3.04, 33.29], [-1.88, 5.45, 31.54], [-3.96, 4.23, 29.92], [-1.87, 3.04, 28.03], [-1.84, 5.47, 26.51], [-8.13, 4.24, 56.74], [-6.05, 3.05, 55.21], [-6.04, 5.44, 53.4], [-8.13, 4.25, 51.72], [-6.05, 3.04, 49.97], [-6.05, 5.45, 48.22], [-8.13, 4.24, 46.54], [-6.05, 3.04, 44.69], [-6.05, 5.45, 43.18], [-8.13, 4.24, 40.08], [-6.05, 3.04, 38.58], [-6.05, 5.44, 36.73], [-8.13, 4.25, 35.05], [-6.05, 3.04, 33.29], [-6.05, 5.45, 31.54], [-8.14, 4.24, 29.87], [-6.06, 3.04, 28.05], [-6.08, 5.47, 26.52], [-6.05, 0.63, 56.74], [-3.96, 6.65, 55.21], [-3.96, 1.83, 53.4], [-6.05, 0.64, 51.72], [-3.96, 6.65, 49.97], [-3.96, 1.84, 48.22], [-6.05, 0.63, 46.54], [-3.96, 6.65, 44.69], [-3.96, 1.84, 43.18], [-6.05, 0.63, 40.08], [-3.96, 6.65, 38.58], [-3.96, 1.83, 36.73], [-6.05, 0.64, 35.05], [-3.96, 6.65, 33.29], [-3.96, 1.84, 31.54], [-6.04, 0.64, 29.87], [-3.97, 6.71, 28.03], [-3.96, 1.82, 26.54], [-12.3, 4.24, 56.74], [-10.22, 3.05, 55.21], [-10.21, 5.44, 53.4], [-12.3, 4.25, 51.72], [-10.22, 3.04, 49.97], [-10.22, 5.45, 48.22], [-12.3, 4.24, 46.54], [-10.22, 3.04, 44.69], [-10.22, 5.45, 43.18], [-12.3, 4.24, 40.08], [-10.22, 3.04, 38.58], [-10.22, 5.44, 36.73], [-12.3, 4.25, 35.05], [-10.22, 3.04, 33.29], [-10.22, 5.45, 31.54], [-12.29, 4.25, 29.88], [-10.22, 3.1, 28.02], [-10.23, 5.43, 26.54], [-10.22, 0.63, 56.74], [-8.13, 6.65, 55.21], [-8.13, 1.83, 53.4], [-10.22, 0.64, 51.72], [-8.13, 6.65, 49.97], [-8.13, 1.84, 48.22], [-10.22, 0.63, 46.54], [-8.13, 6.65, 44.69], [-8.13, 1.84, 43.18], [-10.22, 0.63, 40.08], [-8.13, 6.65, 38.58], [-8.13, 1.83, 36.73], [-10.22, 0.64, 35.05], [-8.13, 6.65, 33.29], [-8.13, 1.84, 31.54], [-10.21, 0.62, 29.92], [-8.13, 6.65, 28.04], [-8.1, 1.86, 26.52], [-1.87, 0.63, 56.74], [-12.3, 6.65, 55.21], [-12.3, 1.83, 53.4], [-1.88, 0.64, 51.72], [-12.3, 6.65, 49.97], [-12.3, 1.84, 48.22], [-1.88, 0.63, 46.54], [-12.3, 6.65, 44.69], [-12.3, 1.84, 43.18], [-1.88, 0.63, 40.08], [-12.3, 6.65, 38.58], [-12.3, 1.83, 36.73], [-1.88, 0.64, 35.05], [-12.3, 6.65, 33.29], [-12.3, 1.84, 31.54], [-1.89, 0.64, 29.88], [-12.31, 6.64, 28.03], [-12.34, 1.86, 26.51]], "relaxed_positions_A": [[-4.13, 7.2, 7.26], [-3.68, 3.6, 7.26], [-1.62, 3.6, 8.61], [-6.2, 7.21, 8.61], [-3.1, 7.21, 8.49], [-4.72, 3.6, 8.49], [-2.08, 5.91, 8.45], [-5.74, 4.9, 8.44], [-2.08, 1.29, 8.43], [-5.74, 2.3, 8.43], [-3.75, 3.59, 9.83], [-4.07, 7.21, 9.83], [-1.01, 3.6, 10.84], [-0.55, 0.0, 10.84], [-4.68, 7.22, 12.11], [-3.14, 3.61, 12.11], [-6.26, 3.61, 12.14], [-1.56, 7.22, 12.13], [-5.27, 2.31, 12.15], [-2.55, 1.3, 12.14], [-5.27, 4.91, 12.14], [-2.55, 5.91, 12.14], [-0.55, 7.22, 13.43], [-1.01, 3.61, 13.43], [-4.14, 0.0, 14.42], [-3.68, 3.61, 14.42], [-1.56, 3.61, 15.73], [-6.26, 0.0, 15.73], [-3.13, 0.0, 15.73], [-4.69, 3.61, 15.73], [-2.12, 5.91, 15.73], [-5.7, 4.92, 15.73], [-2.12, 1.31, 15.73], [-5.7, 2.3, 15.73], [-3.68, 3.61, 17.04], [-4.14, 0.0, 17.04], [-1.01, 3.61, 18.03], [-0.55, 0.0, 18.03], [-4.68, 7.22, 19.33], [-3.14, 3.61, 19.33], [-6.27, 3.6, 19.32], [-1.56, 0.01, 19.32], [-5.27, 2.3, 19.31], [-2.55, 1.31, 19.3], [-5.27, 4.9, 19.34], [-2.55, 5.93, 19.34], [-0.55, 0.03, 20.62], [-1.02, 3.64, 20.62], [-4.08, 0.12, 21.62], [-3.74, 3.51, 21.63], [-1.62, 3.6, 22.87], [-6.21, 0.02, 22.86], [-3.1, 7.21, 22.93], [-4.73, 3.64, 22.95], [-2.07, 5.92, 22.84], [-5.76, 4.92, 22.85], [-2.1, 1.29, 23.14], [-5.73, 2.34, 23.15], [-3.71, 3.79, 24.2], [-4.12, 7.06, 24.18], [-10.39, 7.2, 7.26], [-9.94, 3.6, 7.26], [-7.87, 3.6, 8.61], [-12.46, 7.21, 8.61], [-9.36, 7.21, 8.49], [-10.97, 3.6, 8.49], [-8.34, 5.91, 8.45], [-12.0, 4.9, 8.44], [-8.34, 1.29, 8.43], [-11.99, 2.3, 8.43], [-10.01, 3.59, 9.83], [-10.32, 7.21, 9.83], [-7.26, 3.6, 10.84], [-6.81, 0.0, 10.84], [-10.93, 7.22, 12.11], [-9.4, 3.61, 12.11], [-0.01, 3.61, 12.14], [-7.81, 7.22, 12.13], [-11.52, 2.31, 12.15], [-8.81, 1.3, 12.14], [-11.52, 4.91, 12.14], [-8.8, 5.91, 12.14], [-6.81, 7.22, 13.43], [-7.27, 3.61, 13.43], [-10.39, 0.0, 14.42], [-9.94, 3.61, 14.42], [-7.82, 3.61, 15.73], [0.0, 0.0, 15.73], [-9.38, 0.0, 15.73], [-10.95, 3.61, 15.73], [-8.37, 5.91, 15.73], [-11.96, 4.92, 15.73], [-8.37, 1.31, 15.73], [-11.96, 2.3, 15.73], [-9.94, 3.61, 17.04], [-10.39, 0.0, 17.04], [-7.27, 3.61, 18.03], [-6.81, 0.0, 18.03], [-10.94, 0.01, 19.33], [-9.4, 3.61, 19.33], [-0.01, 3.62, 19.32], [-7.81, 7.21, 19.32], [-11.52, 2.32, 19.34], [-8.81, 1.29, 19.34], [-11.53, 4.92, 19.31], [-8.81, 5.91, 19.31], [-6.81, 7.19, 20.62], [-7.27, 3.58, 20.62], [-10.34, 7.12, 21.63], [-10.0, 3.73, 21.62], [-7.88, 3.63, 22.86], [-12.47, 7.21, 22.87], [-9.36, 0.03, 22.95], [-10.98, 3.6, 22.93], [-8.36, 5.94, 23.15], [-11.98, 4.9, 23.14], [-8.32, 1.32, 22.85], [-12.01, 2.31, 22.84], [-9.96, 3.45, 24.18], [-10.38, 0.18, 24.2], [-3.96, 4.23, 56.75], [-1.87, 3.04, 55.22], [-1.87, 5.43, 53.41], [-3.96, 4.24, 51.74], [-1.87, 3.03, 49.98], [-1.87, 5.44, 48.23], [-3.96, 4.23, 46.55], [-1.87, 3.03, 44.7], [-1.87, 5.44, 43.19], [-3.96, 4.23, 40.09], [-1.87, 3.03, 38.59], [-1.87, 5.43, 36.74], [-3.96, 4.24, 35.06], [-1.87, 3.03, 33.3], [-1.87, 5.44, 31.55], [-3.96, 4.23, 29.89], [-1.87, 3.03, 28.0], [-1.82, 5.44, 26.49], [-8.13, 4.23, 56.75], [-6.05, 3.04, 55.22], [-6.04, 5.43, 53.41], [-8.13, 4.24, 51.74], [-6.04, 3.03, 49.98], [-6.04, 5.44, 48.23], [-8.13, 4.23, 46.55], [-6.04, 3.03, 44.7], [-6.04, 5.44, 43.19], [-8.13, 4.23, 40.09], [-6.04, 3.03, 38.59], [-6.04, 5.43, 36.74], [-8.13, 4.24, 35.06], [-6.04, 3.03, 33.3], [-6.04, 5.44, 31.55], [-8.15, 4.23, 29.82], [-6.06, 3.02, 28.0], [-6.09, 5.47, 26.49], [-6.04, 0.62, 56.75], [-3.96, 6.64, 55.22], [-3.95, 1.82, 53.41], [-6.04, 0.63, 51.74], [-3.96, 6.64, 49.98], [-3.96, 1.83, 48.23], [-6.04, 0.62, 46.55], [-3.96, 6.64, 44.7], [-3.96, 1.83, 43.19], [-6.04, 0.62, 40.09], [-3.96, 6.64, 38.59], [-3.96, 1.82, 36.74], [-6.04, 0.63, 35.06], [-3.96, 6.64, 33.3], [-3.96, 1.83, 31.55], [-6.03, 0.62, 29.82], [-3.97, 6.73, 28.02], [-3.95, 1.83, 26.51], [-12.3, 4.23, 56.75], [-10.22, 3.04, 55.22], [-10.21, 5.43, 53.41], [-12.3, 4.24, 51.74], [-10.21, 3.03, 49.98], [-10.22, 5.44, 48.23], [-12.3, 4.23, 46.55], [-10.22, 3.03, 44.7], [-10.21, 5.44, 43.19], [-12.3, 4.23, 40.09], [-10.22, 3.03, 38.59], [-10.21, 5.43, 36.74], [-12.3, 4.24, 35.06], [-10.21, 3.03, 33.3], [-10.22, 5.44, 31.55], [-12.28, 4.22, 29.84], [-10.21, 3.12, 28.02], [-10.22, 5.43, 26.51], [-10.21, 0.62, 56.75], [-8.13, 6.64, 55.22], [-8.12, 1.82, 53.41], [-10.22, 0.63, 51.74], [-8.13, 6.64, 49.98], [-8.13, 1.83, 48.23], [-10.21, 0.62, 46.55], [-8.13, 6.64, 44.7], [-8.13, 1.83, 43.19], [-10.21, 0.62, 40.09], [-8.13, 6.64, 38.59], [-8.13, 1.82, 36.74], [-10.22, 0.63, 35.06], [-8.13, 6.64, 33.3], [-8.13, 1.83, 31.55], [-10.21, 0.62, 29.89], [-8.12, 6.63, 28.0], [-8.08, 1.85, 26.49], [-1.87, 0.62, 56.75], [-12.3, 6.64, 55.22], [-12.3, 1.82, 53.41], [-1.87, 0.63, 51.74], [-12.3, 6.64, 49.98], [-12.3, 1.83, 48.23], [-1.87, 0.62, 46.55], [-12.3, 6.64, 44.7], [-12.3, 1.83, 43.19], [-1.87, 0.62, 40.09], [-12.3, 6.64, 38.59], [-12.3, 1.82, 36.74], [-1.87, 0.63, 35.06], [-12.3, 6.64, 33.3], [-12.3, 1.83, 31.55], [-1.89, 0.62, 29.84], [-12.31, 6.63, 28.0], [-12.35, 1.84, 26.49]], "largest_force_eV_per_A": 0.018}, "notes_on_the_results": {"warnings": ["In r²SCAN's narrower gaps the two crystals' bands overlap, so charge that passes between them may make the offsets too small."]}, "run_times": ["structure search with the learned potential PET-MAD and D3 (228 atoms): 464 s on 16 vCPUs (Intel Xeon).", "r²SCAN+rVV10 potentials and edges of a bulk crystal in our DFT code, 2 runs (9 to 12 atoms): 6 to 10 s each on 16 vCPUs (Intel Xeon).", "HSE06 band edges of a bulk crystal in our DFT code, 2 runs (9 to 12 atoms): 11 to 16 s each on 16 vCPUs (Intel Xeon).", "r²SCAN+rVV10 relaxation of a slab in our DFT code, 3 runs (108 to 228 atoms): 53 to 1,121 s each on 16 vCPUs (AMD EPYC, Intel Xeon).", "r²SCAN+rVV10 single point of a slab in our DFT code, 3 runs (108 to 228 atoms): 65 to 798 s each on 16 vCPUs (Intel Xeon)."]}